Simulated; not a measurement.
{"formula": "YNiIO6", "space_group": "P312", "property": "magnetic ground state among collinear orders", "method": {"name": "r²SCAN", "program": "dft", "known_error": "On insulators without a U in our tests, it told rightly whether a magnet has a net moment or is an antiferromagnet in 124 of 135, missed measured ordered moments by 0.4 μB on average, and gave an order to 9 of 22 that really have none. Its competing phases and elements may have used any of our builds. Put on one zero, their energies agreed within 0.13 meV per atom in nine of ten, but about one magnetic run in fifty ended in another state."}, "notes": ["The moments are spins alone, and a site's is that within a sphere whose radius is about 0.4 of its atom's shortest bond.", "The values with spin–orbit coupling rest on a further run, with no atom moved and the spins started along c. All the others leave it out."], "caution": "Some of these results are doubtful; see the notes after them.", "values": {"magnetic_order": "antiferromagnetic", "kind_of_order_is_decided_in_this_method": true, "net_moment_μB_per_formula_unit": 0.0, "site_moments_μB": {"Ni": [1.65, -1.65], "O": [0.05, -0.05]}, "with_spin_orbit": {"sizes_of_spin_moments_μB": {"Ni": 1.65}}, "without_it_on_the_same_k_points": {"sizes_of_spin_moments_μB": {"Ni": 1.65}}, "list_of_orders": [{"order": "the ground state's order (spins opposed in none of the Ni–Ni pairs at 4.85 Å and 2/3 at 5.13 Å)", "energy_meV_per_magnetic_atom": -1.1}, {"order": "spins opposed in all of the Ni–Ni pairs at 4.85 Å and 2/3 at 5.13 Å", "energy_meV_per_magnetic_atom": -1.0}, {"order": "spins opposed in half of the Ni–Ni pairs at 4.85 Å and 2/3 at 5.13 Å", "energy_meV_per_magnetic_atom": -1.0}, {"order": "spins opposed in all of the Ni–Ni pairs at 4.85 Å and none at 5.13 Å", "energy_meV_per_magnetic_atom": -0.3}, {"order": "parallel spins", "energy_meV_per_magnetic_atom": 0}]}, "structure": {"cell": {"a": 5.129, "c": 4.847}, "sites": [["Y", "1a", 0, 0, 0], ["Ni", "1d", "1/3", "2/3", 0.5], ["I", "1f", "2/3", "1/3", 0.5], ["O", "6l", 0.3708, 0.0234, 0.7194]], "relaxed_in": "r²SCAN", "starting_structure": "a guess, made by putting other elements into another crystal's structure, and relaxing or resizing it with learned potentials"}, "ground_state": {"method": "r²SCAN", "program": "dft", "energy_above_hull_meV_per_atom": 0}, "notes_on_the_results": {"notes": ["By their coarse meshes of k-points, the list's energies can be several meV off.", "Spins are parallel out to 4.85 Å, and opposed in 2/3 of the Ni–Ni pairs at 5.13 Å and in 2/3 at 7.06 Å. The spins form alternating (100) layers, 4.4 Å apart.", "This is the lowest state found from six collinear starts. The list's distances and energies, per Ni, are from rougher runs with fewer k-points, on the structure relaxed from parallel spins. With the full k-points, and relaxed only where that promised a gain, this state lies 1.1 meV per Ni below parallel spins. Relaxing this order promised next to no gain, so its structure is the one to which the parallel start relaxed. The list leaves out the state without moments, which lies at +1799.", "Without a U, the gap in r²SCAN of a compound with moments on an open d shell can be several times too narrow."]}}